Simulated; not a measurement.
{"formula": "CuRhSiS4", "space_group": "Imma", "property": "surface energy and band edges", "of": {"face": "(1 1 0)", "terminations": ["Cu, with 2 S at 1.13 Å beneath it as cut", "2 S, with RhSi at 0.10 Å beneath it as cut"]}, "method": {"name": "r²SCAN on a slab", "program": "dft"}, "notes": ["The cut breaks 4.2 Cu–S (2.25 to 2.30 Å), 4.2 Rh–S (2.36 Å) and 4.2 Si–S (2.35 Å) bonds per nm², for the two new faces together.", "The slab's two sides differ, so its energy and stress are their means, and any pair of numbers is in the order of the terminations.", "The slab is bare and stoichiometric. A learned potential (PET-OMat) chose its cut.", "The remaining notes are on the crystal's structure and ground state.", "r²SCAN puts Cu's and Ag's filled d levels too high, so such a compound's gap is typically 0.6 to 1.1 eV too narrow, and can close."], "caution": "Some of these results are doubtful; see the notes after them.", "values": {"mean_surface_energy_J_per_m2": null, "ionisation_energy_eV": null, "electron_affinity_eV": null}, "structure": {"cell": {"a": 6.84, "b": 6.992, "c": 9.653}, "sites": [["Cu", "4e", 0, 0.25, 0.6198], ["Rh", "4a", 0, 0, 0], ["Si", "4c", 0.25, 0.25, 0.25], ["S", "8h", 0, 0.0198, 0.2444], ["S", "8i", 0.2308, 0.25, 0.0146]], "relaxed_in": "r²SCAN", "starting_structure": "a guess, made by putting other elements into another crystal's structure, and relaxing or resizing it with learned potentials", "slab": {"atoms": 70, "thickness_A": 24.4, "surface_cell": {"a": 6.87, "b": 6.87, "gamma": 89.2}}}, "ground_state": {"method": "r²SCAN", "program": "dft", "energy_above_hull_meV_per_atom": 0, "magnetic_order": "none"}, "notes_on_the_results": {"notes": ["As cut, the slab has an electric field inside, from a polar cut or from charge that passes between its sides, and it wasn't relaxed. Another termination of this face needn't have one. Such a field tilts a slab's levels, and makes its energy depend on its thickness. So its figures are unreliable, and none is given as a value."], "on_the_method": {"known_error": "None applies, since it gives no value."}}, "run_times": {"this_property": ["The learned potential PET-OMat, first guess at the structure, which DFT may not use (14 atoms): 9 s on 4 vCPUs (AMD EPYC).", "The learned potential PET-OMat, screening and relaxations of candidate slabs, 3 runs (at most 128 atoms): from 73 s (1 face) to 13 min (12 faces) on 16 vCPUs (AMD EPYC), summing to 16 min.", "r²SCAN single point, 24 runs: from 14 s (42 atoms, 9 k-points, cell with vacuum) to 4.0 min (140 atoms, 15 k-points, cell with vacuum) on 16 vCPUs (AMD EPYC), summing to 27 min.", "r²SCAN single point, 5 runs: from 8 s (14 atoms, 45 k-points) to 28 s (28 atoms, 9 k-points, cell with vacuum) on 4 vCPUs (AMD EPYC), summing to 75 s.", "r²SCAN relaxation in a fixed cell, 10 runs (cell with vacuum): from 16 s (28 atoms, 9 k-points, 5 steps) to 4.2 min (140 atoms, 8 k-points, 6 steps) on 16 vCPUs (AMD EPYC), summing to 13 min.", "r²SCAN single point with band energies, 2 runs (15 k-points, bands at 17 k-points, cell with vacuum): 97 s (84 atoms) and 8.1 min (140 atoms) on 16 vCPUs (AMD EPYC).", "r²SCAN single point with band energies, 2 runs (14 atoms, bands at 1 k-point): 7 s (3×3×3 k-mesh) and 9 s (4×4×4 k-mesh) on 4 vCPUs (AMD EPYC).", "HSE06 single point with band energies (14 atoms, 4×4×4 k-mesh, bands at 1 k-point): 34 s on 16 vCPUs (AMD EPYC).", "HSE06 single point, 4 runs (cell with vacuum): from 83 s (28 atoms, 9 k-points) to 8.9 min (84 atoms, 6 k-points) on 16 vCPUs (AMD EPYC), summing to 17 min.", "Together these used 22 vCPU-hours.", "These runs were for 6 cuts of its faces together."]}}